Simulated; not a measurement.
{"property": "binding of a point defect to a dislocation", "host": "Ta", "host_structure": "bcc", "dislocation": "1/2⟨111⟩ screw dislocation", "burgers_vector": "1/2⟨111⟩, 2.84 Å long", "line": "⟨111⟩", "defect": "S in place of Ta", "series": ["Substitutes for Ta, and its vacancy, at the 1/2⟨111⟩ screw dislocation in Ta, by defect", "S in place of Ta at the dislocations of Ta, by dislocation", "Substitutional S at the 1/2⟨111⟩ screw dislocation in bcc elements, by host"], "definition": "The defect's energy in the perfect crystal less that at its best place found at the core, each over the same cell without it, so that a positive value means attraction. The defect is defined by the atoms added and removed, and may take any shape.", "cell": "A periodic cell of 405 atoms, 8.5 Å long along the line, has two straight dislocations of opposite sign. Each lies 20 Å from the nearest other, and the cell was strained to cancel its mean normal stresses across the line, which leaves shear stresses of up to 0.2 GPa. One dislocation takes the defect.", "method": "Plane-wave PAW DFT in our DFT code, at 0 K, with no vibrations or spin–orbit coupling. Every run has a cutoff of 330 eV (the middle of its fade, and below the program's default for many elements), with our DFT code's larger frozen core for Ta, and Gaussian smearing of 0.25 eV. PBEsol relaxed the structures, at its own lattice. The values in r²SCAN and RPBE are single points on those, scaled to each one's own volume. Each supercell's energy follows our DFT code's search for lower electronic states, magnetic ones included. The reference is a perfect supercell of 216 atoms with the same length along the line. Forces are under 0.02 eV/Å, with the atoms over 11 Å across the line from the defect held, on a 1×1×2 k-mesh that is shifted by a quarter step. Half-shifted meshes of 2×2×7 and 3×3×7 in the two cells, run from the same moments with no new search, change PBEsol's binding by -0.04 eV, which is added to each method's value. They also decide between places within 0.08 eV.", "search": "At the core the learned potential PET-MAD made 29 relaxations, from unlike sites and from random leaps. DFT relaxed 4 structures: the lowest of those and some sites picked for their strain or bonding. The perfect crystal was searched likewise, with 2 in DFT.", "known_errors": "This kind of calculation narrowly missed its check against measurements. r²SCAN gave 9 of 13 bindings within a factor of 1.5 (median error 18%), while H in Al, N in Fe, O in Ta and Ag in Al were 36 to 70% too weak. Differences between like cases had 13 of 16 signs right, but a median error of 53%, where 50% was allowed. That covers only the hosts Al, Fe, Ni, Cu, Ag, Ta and W. In a test with embedded-atom potentials, this cell bound a vacancy 1% more strongly in W and 7% more strongly in Fe than a cell over twice as wide. In 5 DFT repeats, a line at least half as long again changed the binding by 0.015 eV (3%) on average. In 11 random cases, a search twice as wide and from another seed changed none by over 0.03 eV (3%). On nine bindings in Al, Cu, Mo and W, eight of them in smaller cells, r²SCAN in VASP differed by 0.012 eV (2%) on average, and by at most 0.035 eV (9%). On 27 in Al, Nb and Ta it differed by 0.029 eV (4%) on average, and most for Fe, whose moments differed too: by 0.12 eV (14%) in Ta, and by 0.23 eV in Nb, where our DFT code found no binding. In 58 tests of r²SCAN, PBEsol and RPBE on small cells, these settings gave forces within 0.5% of those at 600 eV with the default cores.", "binding_energy_eV": {"PBEsol": 0.99, "r²SCAN": 1.03, "RPBE": 0.87}, "agreement": "All find attraction. They span 0.16 eV, or 17% of their mean size.", "by_place": {"about": "PBEsol's binding at each unlike place that it relaxed, on the relaxations' mesh, plus the finer meshes' change of the best place's binding. So the other rows can be 0.1 eV off.", "columns": ["x from the core's middle (Å)", "y", "the clean site's volume (% over the crystal's)", "nearest atoms", "binding (eV)"], "rows": [[-0.2, 2.1, 2.5, "8 Ta at 2.52–2.78 Å", 0.99], [3.0, 1.1, 0.6, "8 Ta at 2.52–2.78 Å", 0.96], [-1.0, -5.8, -0.3, "8 Ta at 2.48–3.03 Å", 0.2], [-9.0, -10.3, 0.1, "6 Ta at 2.53–3.15 Å", -0.02, "between the dislocations"]]}, "structures_in_PBEsol": {"about": "Of the main states. Atoms are given in Å from the guest, with z along the line, and at the core y normal to {110}. The crystal's nearest neighbours are 2.84 Å apart. A Löwdin charge depends on its basis, and suits only a comparison of the two places.", "clean_core": {"atoms_unlike_the_crystal's_by_common_neighbour_analysis_in_2.84_ang_of_line": {"other": 3}}, "at_the_core": {"ang_from_the_core's_middle": 2.1, "clean_site's_Voronoi_volume_percent_over_the_crystal's": 2.5, "nearest_atoms": "8 Ta at 2.52–2.78 Å", "ang_off_its_site": 0.63, "host_atoms_that_moved_over_0.3_bonds": 0, "Lowdin_charge_e": 0.03, "moment_added_to_the_cell_muB": 0.0, "atoms": ["S 0.00 0.00 0.00", "Ta 1.38 1.74 -1.18", "Ta -1.38 1.74 1.18", "Ta 2.55 -0.63 0.23", "Ta -2.55 -0.63 -0.26", "Ta -0.05 -0.66 2.61", "Ta 0.05 -0.66 -2.61", "Ta 1.35 1.72 1.70", "Ta -1.36 1.72 -1.71", "Ta 1.28 -2.98 0.80", "Ta -1.28 -2.98 -0.85", "Ta -2.81 -0.63 2.57", "Ta 2.80 -0.63 -2.60", "Ta -1.39 -3.05 2.02", "Ta 1.39 -3.06 -2.07", "Ta 0.00 4.05 0.00", "Ta 2.69 -0.64 3.10", "Ta -2.69 -0.64 -3.12"]}, "in_the_perfect_crystal": {"nearest_atoms": "5 Ta at 2.52–2.64 Å", "ang_off_its_site": 0.7, "host_atoms_that_moved_over_0.3_bonds": 0, "Lowdin_charge_e": -0.01, "moment_added_to_the_cell_muB": 0.0, "atoms": ["S 0.00 0.00 0.00", "Ta -0.80 -2.33 0.53", "Ta 0.56 0.01 2.46", "Ta -0.79 2.34 0.52", "Ta -2.13 0.02 -1.38", "Ta -2.17 0.01 1.51", "Ta 3.18 0.01 0.46", "Ta 1.88 -2.23 -1.37", "Ta 0.59 0.01 -3.19", "Ta 1.89 2.27 -1.38", "Ta 1.91 -2.34 1.50", "Ta 1.91 2.37 1.50", "Ta -0.81 -2.34 -2.35", "Ta -0.80 2.38 -2.36", "Ta 3.32 0.02 -2.39", "Ta -0.78 -2.30 3.37", "Ta -0.77 2.33 3.36", "Ta -3.46 -2.31 -0.43", "Ta -3.46 2.34 -0.43"]}}, "run_times": ["PBEsol relaxation of the host alone in the dipole's cell, with a search for lower electronic states, in our DFT code (405 atoms): 93 s on one H100.", "a search of a defect's sites and shapes, with the learned potential PET-MAD, 2 runs (216 to 405 atoms): 91 to 212 s each on 16 vCPUs (AMD EPYC).", "PBEsol relaxation of the defect in the dipole's cell, with a search for lower electronic states, in our DFT code, 4 runs (405 atoms): 85 to 95 s each on one H100.", "PBEsol single point of the host alone in the dipole's cell, on a finer mesh, in our DFT code (405 atoms): 29 s on one H200.", "PBEsol single point of the defect in the dipole's cell, on a finer mesh, in our DFT code, 2 runs (405 atoms): 29 s each on one H100.", "r²SCAN single point of the defect in the dipole's cell, with a search for lower electronic states, in our DFT code (405 atoms): 127 s on one H100.", "r²SCAN single point of the host alone in the dipole's cell, with a search for lower electronic states, in our DFT code (405 atoms): 117 s on one H200.", "RPBE single point of the defect in the dipole's cell, with a search for lower electronic states, in our DFT code (405 atoms): 68 s on one H100.", "RPBE single point of the host alone in the dipole's cell, with a search for lower electronic states, in our DFT code (405 atoms): 63 s on one H200.", "PBEsol relaxation of the host alone in the perfect supercell, with a search for lower electronic states, in our DFT code (216 atoms): 680 s on 16 vCPUs (AMD EPYC).", "PBEsol relaxation of the defect in the perfect supercell, with a search for lower electronic states, in our DFT code, 2 runs (216 atoms): 29 to 32 s each on one H100.", "PBEsol single point of the host alone in the perfect supercell, on a finer mesh, in our DFT code (216 atoms): 20 s on one H200.", "PBEsol single point of the defect in the perfect supercell, on a finer mesh, in our DFT code (216 atoms): 19 s on one H100.", "r²SCAN single point of the defect in the perfect supercell, with a search for lower electronic states, in our DFT code (216 atoms): 40 s on one H100.", "r²SCAN single point of the host alone in the perfect supercell, with a search for lower electronic states, in our DFT code (216 atoms): 1,587 s on 16 vCPUs (AMD EPYC).", "RPBE single point of the defect in the perfect supercell, with a search for lower electronic states, in our DFT code (216 atoms): 25 s on one H100.", "RPBE single point of the host alone in the perfect supercell, with a search for lower electronic states, in our DFT code (216 atoms): 688 s on 16 vCPUs (AMD EPYC)."]}